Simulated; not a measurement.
{"series": "Thermal ALD from RuH2(PF3)4 and Al(N(CH3)2)3 and then H2", "what_changes": "the film or its face", "about": "These values are gathered from the members' own records, and the series may have further members that aren't given here. A pair of members is compared in the methods that have both. The methods disagree on it if two put it in opposite orders, each by more than any stated margin, and it's otherwise too close to tell if one is within that margin. Signs are counted likewise. A percentage is null where the mean size is within the margin. Agreement between methods doesn't show that they're right.", "quantities": [{"quantity": "the lowest temperature at which the precursor by itself goes on depositing its metal, or a carbide, nitride, oxide or phosphide of it, in K", "methods_and_checks": ["Our own mean-field simulations of thermal ALD on one face of the film, every 25 °C from 50 to 650 °C, with rate constants from plane-wave DFT: rev-vdW-DF2's structures and vibrations, and each functional's single points. Doses are 10 Pa of the precursor for 2 s and 100 Pa of each co-reactant for 10 s. optB88-vdW is close kin to rev-vdW-DF2, and RPBE has no dispersion, which can give a molecule a false barrier to landing. The model has only the film's own surface and buries free carbon only where a quantity says so, so it can miss the decomposition that ends a real window. It assumes that by-products never return, so that an uphill cycle can run, that a dose of Si or B limits itself, and that just one layer of a compound film can react in a cycle, and mixes freely. It also assumes that H and a co-reactant's own species don't crowd the precursor's, though in DFT's layers they do. Many windows rest on that, so a note gives rev-vdW-DF2's value with shared crowding where it differs. Each cycle has its own list of steps, whose choice can change a carbon-bearing precursor's growth hundreds of times, and decide whether there is any. A full layer can jam, since a step's products need their whole size in it, which can give a false lack of growth. Growth can be very sensitive to those sizes: making one residue 7% smaller cut one cycle's a hundredfold, and giving fragments that differ only in H their own sizes, in place of one, moved some onsets by over 200 K, in several functionals alike. Growth counts as the film's where it's near its composition, the precursor doesn't go on depositing with its residues, and no one foreign solid stays favoured, with over one atom a nm² of its foreign elements on the face, through all the doses (in unlimited growth, the precursor's) of the last cycle, or of most of the last ones where they swing. One usually is after some dose, so a real film may be impure. Growth doesn't count as self-limited where a longer dose of the precursor, or of a co-reactant with Al or Zn, was found to raise the deposit steeply, to several layers. All four functionals put every checked deposition from a halide, a carbonyl or RuO4 too far uphill, by about half of its enthalpy's mean size, so a lack of growth, or etching, may be false even where they agree. This model missed our pass mark against published processes (70% of each outcome right, and temperatures within 50 K, better than guessing their median and 75% in order). So did an earlier version, whose cases guided its changes. It ran at its own doses, on flat faces, and is fitted to no case, but wasn't built blind to any. Growth counted, self-limited or not, at any temperature that the paper tried, unless one foreign solid stayed favoured. The figures are rev-vdW-DF2's. Its new cases are too few for a pass. Of 6 processes that grew the metal, it grew it in 3, but all of those are just old cases with one more dose. In 6 that grew an oxide or a nitride, it grew no metal, but nothing else either. For 7 precursors, its temperatures of decomposition were a mean 219 K from the published ones (42% of the absolute temperature; +162 K with its sign), or 120 K (23%; +40 K) if their carbon can become graphite, against 85 K for guessing their median. Many of the published ones are only upper bounds, and one is disputed. On the old cases, which are no test of the changes, it grew the metal in 19 of the 24 that did (RPBE in 4, and rev-vdW-DF2 in 2 if every adsorbate crowds every other), and wrongly in 3 of the 11 that didn't. It was off by 78 K (16%; +58 K) in 18 lowest reported temperatures of growth, against 47 K for guessing, and by 267 K (50%; +255 K) in 8 of decomposition, or 126 K (24%; +37 K) with graphite, against 86 K. Temperatures outside 50 to 650 °C count as those ends, and without graphite 9 of the 15 precursors didn't decompose below 650 °C. Most of the processes that grew the metal burn the ligands of Ru, Rh or Ir, and none confirms the model's growth from a chloride, or of a silicide or an aluminide. The model also missed our pass mark on published processes for Co, Cu, Ni, Pt, W and four nitrides, with no silicide or aluminide among them. They were listed beforehand, but the model was then changed after runs on closely related cycles, and a few weren't calculated. In rev-vdW-DF2 it grew the metal in 13 of 15 that did (7 if every adsorbate crowds every other, and 4 in RPBE), though two of those were only a Cu precursor's own decomposition. The count stayed at 13 until more of nitrogen's steps were added, which made it 14, but that came after these results had been seen, so the gain is no test. It grew the metal in just 2 of 12 more that had been set aside as poorer tests. It grew a conducting nitride in 2 of 10 that did, and only from 450 °C. Of 28 that gave an oxide, another nitride or nothing, it wrongly grew the conductor in 11 (4 with that crowding), and nothing in 14. With O₂ or O₃ as the only co-reactant, all 12 processes of Co, Cu, Ni and W really gave oxides, but it gave the metal in 7. It was off by a mean 122 K (23% of the absolute temperature; +89 K with its sign) in 11 lowest reported temperatures of growth, most of all on the nitrides, against 79 K for guessing their median. In 11 temperatures of decomposition, many only bounds and none on Cu or Ni, it was off by 264 K (51%; +264 K), or 135 K (26%; +84 K) with graphite, against 66 K. Those figures count as 650 °C the 2 that didn't grow below that, and the 7 that didn't decompose (1 with graphite)."], "members": [{"member": "RuAl(100)", "note": "None up to 923 K in RPBE. With shared crowding, 698 K. Any metal from the precursor by itself grows at this compound face's rates, though it would soon cover the face, so such growth may be false. AlF3 leaves as fast as its vapour pressure in the model allows at 425 °C in optB88-vdW. That rate is an upper bound, and the pressure can be several powers of ten off, so any etching, onset or end of growth there is unsure.", "rev-vdW-DF2": 673.0, "r²SCAN+rVV10": 723.0, "optB88-vdW": 798.0}, {"member": "RuAl(110)", "note": "None up to 923 K in RPBE. With shared crowding, 623 K. Any metal from the precursor by itself grows at this compound face's rates, though it would soon cover the face, so such growth may be false.", "rev-vdW-DF2": 398.0, "r²SCAN+rVV10": 448.0, "optB88-vdW": 373.0}], "agreement": {"margin": 25.0, "all methods": {"on_each_member's_sign": {"agree": 2, "disagree": 0}, "on_each_pair's_order": {"agree": 1, "disagree": 0}}, "r²SCAN+rVV10 against rev-vdW-DF2": {"on_each_member's_sign": {"agree": 2, "disagree": 0}, "on_each_pair's_order": {"agree": 1, "disagree": 0}, "mean_difference": 50.0, "mean_absolute_difference_as_percent_of_the_mean_size": 9.3, "mean_absolute_difference_in_changes_between_members_as_percent_of_their_mean_size": 0.0}, "optB88-vdW against rev-vdW-DF2": {"on_each_member's_sign": {"agree": 2, "disagree": 0}, "on_each_pair's_order": {"agree": 1, "disagree": 0}, "mean_difference": 50.0, "mean_absolute_difference_as_percent_of_the_mean_size": 14.0, "mean_absolute_difference_in_changes_between_members_as_percent_of_their_mean_size": 54.5}}}, {"quantity": "the width of the film's window of self-limited growth up to 400 °C, in K (25 for each temperature in it)", "methods_and_checks": ["Our own mean-field simulations of thermal ALD on one face of the film, every 25 °C from 50 to 650 °C, with rate constants from plane-wave DFT: rev-vdW-DF2's structures and vibrations, and each functional's single points. Doses are 10 Pa of the precursor for 2 s and 100 Pa of each co-reactant for 10 s. optB88-vdW is close kin to rev-vdW-DF2, and RPBE has no dispersion, which can give a molecule a false barrier to landing. The model has only the film's own surface and buries free carbon only where a quantity says so, so it can miss the decomposition that ends a real window. It assumes that by-products never return, so that an uphill cycle can run, that a dose of Si or B limits itself, and that just one layer of a compound film can react in a cycle, and mixes freely. It also assumes that H and a co-reactant's own species don't crowd the precursor's, though in DFT's layers they do. Many windows rest on that, so a note gives rev-vdW-DF2's value with shared crowding where it differs. Each cycle has its own list of steps, whose choice can change a carbon-bearing precursor's growth hundreds of times, and decide whether there is any. A full layer can jam, since a step's products need their whole size in it, which can give a false lack of growth. Growth can be very sensitive to those sizes: making one residue 7% smaller cut one cycle's a hundredfold, and giving fragments that differ only in H their own sizes, in place of one, moved some onsets by over 200 K, in several functionals alike. Growth counts as the film's where it's near its composition, the precursor doesn't go on depositing with its residues, and no one foreign solid stays favoured, with over one atom a nm² of its foreign elements on the face, through all the doses (in unlimited growth, the precursor's) of the last cycle, or of most of the last ones where they swing. One usually is after some dose, so a real film may be impure. Growth doesn't count as self-limited where a longer dose of the precursor, or of a co-reactant with Al or Zn, was found to raise the deposit steeply, to several layers. All four functionals put every checked deposition from a halide, a carbonyl or RuO4 too far uphill, by about half of its enthalpy's mean size, so a lack of growth, or etching, may be false even where they agree. This model missed our pass mark against published processes (70% of each outcome right, and temperatures within 50 K, better than guessing their median and 75% in order). So did an earlier version, whose cases guided its changes. It ran at its own doses, on flat faces, and is fitted to no case, but wasn't built blind to any. Growth counted, self-limited or not, at any temperature that the paper tried, unless one foreign solid stayed favoured. The figures are rev-vdW-DF2's. Its new cases are too few for a pass. Of 6 processes that grew the metal, it grew it in 3, but all of those are just old cases with one more dose. In 6 that grew an oxide or a nitride, it grew no metal, but nothing else either. For 7 precursors, its temperatures of decomposition were a mean 219 K from the published ones (42% of the absolute temperature; +162 K with its sign), or 120 K (23%; +40 K) if their carbon can become graphite, against 85 K for guessing their median. Many of the published ones are only upper bounds, and one is disputed. On the old cases, which are no test of the changes, it grew the metal in 19 of the 24 that did (RPBE in 4, and rev-vdW-DF2 in 2 if every adsorbate crowds every other), and wrongly in 3 of the 11 that didn't. It was off by 78 K (16%; +58 K) in 18 lowest reported temperatures of growth, against 47 K for guessing, and by 267 K (50%; +255 K) in 8 of decomposition, or 126 K (24%; +37 K) with graphite, against 86 K. Temperatures outside 50 to 650 °C count as those ends, and without graphite 9 of the 15 precursors didn't decompose below 650 °C. Most of the processes that grew the metal burn the ligands of Ru, Rh or Ir, and none confirms the model's growth from a chloride, or of a silicide or an aluminide. The model also missed our pass mark on published processes for Co, Cu, Ni, Pt, W and four nitrides, with no silicide or aluminide among them. They were listed beforehand, but the model was then changed after runs on closely related cycles, and a few weren't calculated. In rev-vdW-DF2 it grew the metal in 13 of 15 that did (7 if every adsorbate crowds every other, and 4 in RPBE), though two of those were only a Cu precursor's own decomposition. The count stayed at 13 until more of nitrogen's steps were added, which made it 14, but that came after these results had been seen, so the gain is no test. It grew the metal in just 2 of 12 more that had been set aside as poorer tests. It grew a conducting nitride in 2 of 10 that did, and only from 450 °C. Of 28 that gave an oxide, another nitride or nothing, it wrongly grew the conductor in 11 (4 with that crowding), and nothing in 14. With O₂ or O₃ as the only co-reactant, all 12 processes of Co, Cu, Ni and W really gave oxides, but it gave the metal in 7. It was off by a mean 122 K (23% of the absolute temperature; +89 K with its sign) in 11 lowest reported temperatures of growth, most of all on the nitrides, against 79 K for guessing their median. In 11 temperatures of decomposition, many only bounds and none on Cu or Ni, it was off by 264 K (51%; +264 K), or 135 K (26%; +84 K) with graphite, against 66 K. Those figures count as 650 °C the 2 that didn't grow below that, and the 7 that didn't decompose (1 with graphite)."], "members": [{"member": "RuAl(100)", "note": "Any metal from the precursor by itself grows at this compound face's rates, though it would soon cover the face, so such growth may be false. AlF3 leaves as fast as its vapour pressure in the model allows at 425 °C in optB88-vdW. That rate is an upper bound, and the pressure can be several powers of ten off, so any etching, onset or end of growth there is unsure.", "rev-vdW-DF2": 0.0, "r²SCAN+rVV10": 0.0, "optB88-vdW": 0.0, "RPBE": 0.0}, {"member": "RuAl(110)", "note": "Any metal from the precursor by itself grows at this compound face's rates, though it would soon cover the face, so such growth may be false.", "rev-vdW-DF2": 0.0, "r²SCAN+rVV10": 0.0, "optB88-vdW": 0.0, "RPBE": 0.0}], "agreement": {"margin": 25.0, "all methods but RPBE": {"on_each_member's_sign": {"agree": 0, "disagree": 0, "too_close_to_tell": 2}, "on_each_pair's_order": {"agree": 0, "disagree": 0, "too_close_to_tell": 1}}, "all methods": {"on_each_member's_sign": {"agree": 0, "disagree": 0, "too_close_to_tell": 2}, "on_each_pair's_order": {"agree": 0, "disagree": 0, "too_close_to_tell": 1}}, "r²SCAN+rVV10 against rev-vdW-DF2": {"on_each_member's_sign": {"agree": 0, "disagree": 0, "too_close_to_tell": 2}, "on_each_pair's_order": {"agree": 0, "disagree": 0, "too_close_to_tell": 1}, "mean_difference": 0.0, "mean_absolute_difference_as_percent_of_the_mean_size": null, "mean_absolute_difference_in_changes_between_members_as_percent_of_their_mean_size": null}, "optB88-vdW against rev-vdW-DF2": {"on_each_member's_sign": {"agree": 0, "disagree": 0, "too_close_to_tell": 2}, "on_each_pair's_order": {"agree": 0, "disagree": 0, "too_close_to_tell": 1}, "mean_difference": 0.0, "mean_absolute_difference_as_percent_of_the_mean_size": null, "mean_absolute_difference_in_changes_between_members_as_percent_of_their_mean_size": null}, "RPBE against rev-vdW-DF2": {"on_each_member's_sign": {"agree": 0, "disagree": 0, "too_close_to_tell": 2}, "on_each_pair's_order": {"agree": 0, "disagree": 0, "too_close_to_tell": 1}, "mean_difference": 0.0, "mean_absolute_difference_as_percent_of_the_mean_size": null, "mean_absolute_difference_in_changes_between_members_as_percent_of_their_mean_size": null}}}]}